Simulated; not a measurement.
{"subject": "Diffusion of Nb in place of Al, with one Al vacancy, along the Σ3 (112)[1-10] symmetric tilt boundary of IrAl (CsCl type)", "series": ["Vacancies, alone or with a guest, diffusing along the Σ3 (112)[1-10] symmetric tilt boundary of IrAl (CsCl type), in which the moving element changes", "Diffusion of Nb in place of Al, with one Al vacancy, along grain boundaries of IrAl (CsCl type), in which the boundary changes"], "method": "Plane-wave PAW r²SCAN, at a cutoff of 570 eV, with no spin–orbit coupling, zero-point energy, tunnelling or entropy. The periodic cell has 160 sites and one defect, 9.9 Å from its images. Its size is fixed, as are the atoms at its second boundary, 12.4 Å away. The perfect crystal's cell has 128 sites, and meshes that are about as dense. A learned potential proposed the defect's forms and the hops between them, some of several atoms at once, within about 4.5 Å of the boundary. An optimiser of ours then relaxed on r²SCAN's forces the forms that might be lowest, and the forms and saddles of the lowest routes, aiming at 0.03 eV/Å, on 4 k-points and with a Gaussian smearing of 0.25 eV. Those runs had no spin. It passed by those of the host's hops that the potential, corrected by the case's DFT results, put about 0.3 eV or more under their route's top. Hops in which atoms pass from site to site in a ring round the cell, or that take an antisite about half its width from the rest of the defect, were left out. Each relaxed hop was traced from end to end, in steps that move no atom by more than about 1 Å, so a short one may have no points but its ends and its top. No frequencies were calculated. Each energy is a single point on 27 k-points, with a search for lower electronic states, extrapolated from a smearing of 0.15 eV. There the program solves a few k-points and interpolates to the rest, and the search's trials take a coarser mesh. The other methods are such single points on r²SCAN's deciding structures, on 27 k-points, scaled to their own volume of IrAl: PBEsol (330 eV, lengths × 0.9984) and RPBE (330 eV, lengths × 1.0128). Lengths, charges and moments are r²SCAN's. A route is a chain of hops that carries Nb on without end, at least partly along the named direction, and its migration barrier is its highest point over that defect's lowest form. A guest and its vacancy or extra atom travel together, within about half the cell's width, so routes on which they part are left out. Of the host's atoms only Al was sent from site to site, so forms and routes with antisites weren't sought, though any that turned up count. They could raise or lower the barrier. Each migration barrier counts from the lowest state in its own cell, so where the boundary binds the mover it can have a higher one than the crystal and still carry more.", "known_errors": "In random cases without a gap, a second search, twice as hard and on another potential, changed the easiest direction's value by 0.03 eV on average (2% of the mean value), and by over 0.1 eV in 4 of 32, and the other direction's by 0.02 eV on average (1% of the mean value), and by over 0.1 eV in 3 of 32. In tests, mostly of metals' grain boundaries, a new search in a cell of about twice the area changed the easiest direction's value by 0.15 eV on average (8% of the mean value), and by over 0.1 eV in 7 of 12, and the other direction's by 0.13 eV on average (6% of the mean value), and by over 0.1 eV in 3 of 11. One ordered boundary or interface at 0 K isn't a real one, which is more disordered and has many routes. Perfect IrAl is barely stable against vacancies, and in r²SCAN slightly unstable. ", "lab_check": "Too few measurements could be compared to pass or fail our migration barriers in conducting compounds. The mean error of r²SCAN was 1.56 eV for 3 loosely measured activation energies of guests in films of TiN (205% of their size, with all of ours too high). Such measurements disagree widely, and a film may have open gaps between its grains.", "clean_boundary": {"method": "r²SCAN", "crystal": "CsCl type", "sigma": 3, "disorientation_deg": 60.0, "energy_J_m2": 0.603, "excess_volume_A": 0.17, "work_of_separation_J_m2": 4.16, "roomiest_hole_radius_A": 1.9, "roomiest_hole_radius_in_the_bulk_A": 1.67, "repeat_in_coincidence_cells": 1, "found_by": "A search of 1,282 trials on interatomic potentials, ranked by the learned PET-MAD, varied the grains' slide, the boundary's number of atoms and its repeat, at the crystal's composition. r²SCAN relaxed the lowest candidates, and this is the lowest of those that ended soundly, or the simplest that ties with it."}, "doubts": ["Some of these results are doubtful; see the notes after them."], "in_the_perfect_crystal": [{"defect": "Nb in place of Al, with one Al vacancy", "searched": {"PET-MAD": {"starts": 20, "forms": 5, "paths": 5}, "r²SCAN": {"forms": 4, "paths": 1}}, "forms": [{"form": "A", "Nb": {"neighbours_A": {"Ir": [2.59, 2.59, 2.59, 2.59, 2.66, 2.67, 2.67, 2.67], "Al": [3.01, 3.01, 3.01, 3.01, 3.09]}, "next_atom_beyond_those_A": 4.16, "Voronoi_volume_A3": 14.2, "from_the_nearest_Al_site_A": 0.08, "Bader_charge_e": 1.6}, "emptiest_Al_site_before_it_was_emptied": {"neighbours_A": {"Ir": [2.59, 2.59, 2.59, 2.59, 2.59, 2.59, 2.59, 2.59], "Al": [2.99, 2.99, 2.99, 2.99, 2.99, 2.99]}, "next_atom_beyond_those_A": 4.23, "Voronoi_volume_A3": 13.4}, "nearest_atom_to_that_site_now_A": 2.6, "Nb_to_that_A": 2.92, "over_the_lowest_form_eV": {"r²SCAN": 0.0}}], "main_hops": [{"hop": 1, "between_forms": ["A", "A"], "atoms_that_move_A": [["Nb", 2.84]], "Nb_at_the_top": {"neighbours_A": {"Ir": [2.41, 2.42, 2.42, 2.42]}, "next_atom_beyond_those_A": 3.31, "Voronoi_volume_A3": 18.3, "Bader_charge_e": 1.53}, "top_over_its_two_ends_eV": {"r²SCAN": [3.89, 3.89]}, "top_over_the_lowest_form_eV": {"r²SCAN": 3.89}}], "lowest_route_in_any_direction": {"hops_in_a_repeat": 5, "repeat_A": 2.99, "highest_hop": 1, "migration_barrier_eV": {"r²SCAN": 3.89, "PBEsol": 3.8, "RPBE": 3.49}}}], "at_the_boundary": [{"defect": "Nb in place of Al, with one Al vacancy", "searched": {"PET-MAD": {"starts": 76, "forms": 56, "paths": 102}, "r²SCAN": {"forms": 12, "paths": 7}}, "forms": [{"form": "A", "Nb": {"height_A": 0.89, "neighbours_A": {"Ir": [2.6, 2.61, 2.65, 2.65, 2.81, 2.81, 2.91], "Al": [2.94, 2.94, 3.14, 3.15]}, "next_atom_beyond_those_A": 3.33, "Voronoi_volume_A3": 17.1, "from_the_nearest_Al_site_A": 0.45, "Bader_charge_e": 1.59}, "emptiest_Al_site_before_it_was_emptied": {"height_A": 1.33, "neighbours_A": {"Ir": [2.58, 2.58, 2.58, 2.58, 2.61, 2.65, 2.65], "Al": [2.67, 2.95, 2.95, 2.98, 3.03, 3.03]}, "next_atom_beyond_those_A": 3.73, "Voronoi_volume_A3": 13.9}, "nearest_atom_to_that_site_now_A": 2.22, "Nb_to_that_A": 2.22, "over_the_lowest_form_eV": {"r²SCAN": 0.0}}, {"form": "B", "Nb": {"height_A": 0.05, "neighbours_A": {"Ir": [2.56, 2.62, 2.67, 2.68, 2.68, 2.69, 2.71, 2.71], "Al": [2.95, 3.01, 3.05, 3.09, 3.14]}, "next_atom_beyond_those_A": 4.11, "Voronoi_volume_A3": 14.9, "from_the_nearest_Al_site_A": 0.08, "Bader_charge_e": 1.58}, "emptiest_Al_site_before_it_was_emptied": {"height_A": 1.33, "neighbours_A": {"Ir": [2.58, 2.58, 2.58, 2.58, 2.61, 2.65, 2.65], "Al": [2.67, 2.95, 2.95, 2.98, 3.03, 3.03]}, "next_atom_beyond_those_A": 3.73, "Voronoi_volume_A3": 13.9}, "nearest_atom_to_that_site_now_A": 2.39, "Nb_to_that_A": 2.96, "over_the_lowest_form_eV": {"r²SCAN": 0.02}}, {"form": "C", "Nb": {"height_A": 0.06, "neighbours_A": {"Ir": [2.6, 2.62, 2.63, 2.63, 2.65, 2.7, 2.7, 2.74], "Al": [3.02, 3.03, 3.05, 3.05, 3.15]}, "next_atom_beyond_those_A": 4.19, "Voronoi_volume_A3": 14.7, "from_the_nearest_Al_site_A": 0.06, "Bader_charge_e": 1.57}, "emptiest_Al_site_before_it_was_emptied": {"height_A": 2.49, "neighbours_A": {"Ir": [2.55, 2.55, 2.58, 2.6, 2.62, 2.62, 2.63, 2.63], "Al": [2.95, 2.95, 3.01, 3.01, 3.02, 3.06]}, "next_atom_beyond_those_A": 4.23, "Voronoi_volume_A3": 13.5}, "nearest_atom_to_that_site_now_A": 2.52, "Nb_to_that_A": 3.03, "over_the_lowest_form_eV": {"r²SCAN": 0.35}}, {"form": "D", "Nb": {"height_A": 1.29, "neighbours_A": {"Ir": [2.59, 2.6, 2.62, 2.63, 2.64, 2.7, 2.71], "Al": [2.72, 3.01, 3.02, 3.06, 3.12]}, "next_atom_beyond_those_A": 3.67, "Voronoi_volume_A3": 14.9, "from_the_nearest_Al_site_A": 0.07, "Bader_charge_e": 1.49}, "emptiest_Al_site_before_it_was_emptied": {"height_A": 2.49, "neighbours_A": {"Ir": [2.55, 2.55, 2.58, 2.6, 2.62, 2.62, 2.63, 2.63], "Al": [2.95, 2.95, 3.01, 3.01, 3.02, 3.06]}, "next_atom_beyond_those_A": 4.23, "Voronoi_volume_A3": 13.5}, "nearest_atom_to_that_site_now_A": 2.54, "Nb_to_that_A": 2.92, "over_the_lowest_form_eV": {"r²SCAN": 0.81}}, {"form": "E", "Nb": {"height_A": 2.39, "neighbours_A": {"Ir": [2.57, 2.57, 2.59, 2.6, 2.66, 2.71, 2.71, 2.73], "Al": [2.98, 2.98, 3.03, 3.04, 3.14]}, "next_atom_beyond_those_A": 4.15, "Voronoi_volume_A3": 14.4, "from_the_nearest_Al_site_A": 0.12, "Bader_charge_e": 1.59}, "emptiest_Al_site_before_it_was_emptied": {"height_A": 0.0, "neighbours_A": {"Ir": [2.59, 2.59, 2.66, 2.66, 2.67, 2.67, 2.67, 2.67], "Al": [3.03, 3.03, 3.03, 3.03, 3.06, 3.06]}, "next_atom_beyond_those_A": 4.23, "Voronoi_volume_A3": 14.3}, "nearest_atom_to_that_site_now_A": 2.6, "Nb_to_that_A": 2.95, "over_the_lowest_form_eV": {"r²SCAN": 1.0}}, {"form": "F", "Nb": {"height_A": 1.33, "neighbours_A": {"Ir": [2.56, 2.59, 2.6, 2.69, 2.77, 2.93], "Al": [2.83, 2.88, 2.88, 3.18]}, "next_atom_beyond_those_A": 3.24, "Voronoi_volume_A3": 16.9, "from_the_nearest_Al_site_A": 1.88, "Bader_charge_e": 1.49}, "emptiest_Al_site_before_it_was_emptied": {"height_A": 2.49, "neighbours_A": {"Ir": [2.55, 2.55, 2.58, 2.6, 2.62, 2.62, 2.63, 2.63], "Al": [2.95, 2.95, 3.01, 3.01, 3.02, 3.06]}, "next_atom_beyond_those_A": 4.23, "Voronoi_volume_A3": 13.5}, "nearest_atom_to_that_site_now_A": 2.11, "Nb_to_that_A": 2.11, "host_atoms_well_off_their_sites": 3, "over_the_lowest_form_eV": {"r²SCAN": 2.13}}], "main_hops": [{"hop": 1, "between_forms": ["F", "D"], "atoms_that_move_A": [["Nb", 1.85], ["Ir", 1.85], ["Ir", 1.83], ["Al", 1.82]], "Nb_at_the_top": {"height_A": 1.32, "neighbours_A": {"Ir": [2.54, 2.54, 2.56, 2.75, 2.9, 2.93, 2.99], "Al": [2.8, 2.91, 3.13, 3.15]}, "next_atom_beyond_those_A": 3.46, "Voronoi_volume_A3": 17.1, "Bader_charge_e": 1.53}, "top_over_its_two_ends_eV": {"r²SCAN": [0.83, 2.15]}, "top_over_the_lowest_form_eV": {"r²SCAN": 2.96}}, {"hop": 2, "between_forms": ["E", "C"], "atoms_that_move_A": [["Nb", 2.91]], "Nb_at_the_top": {"height_A": 1.13, "neighbours_A": {"Ir": [2.36, 2.43, 2.44, 2.57]}, "next_atom_beyond_those_A": 3.07, "Voronoi_volume_A3": 18.7, "Bader_charge_e": 1.55}, "top_over_its_two_ends_eV": {"r²SCAN": [2.99, 3.65]}, "top_over_the_lowest_form_eV": {"r²SCAN": 3.99}}], "lowest_route_along_[1-10]": {"highest_hop": 1, "migration_barrier_eV": {"r²SCAN": 2.96, "PBEsol": 2.88, "RPBE": 2.6}}, "lowest_route_along_[11-1]": {"hops_in_a_repeat": 10, "repeat_A": {"[1-10]": 0.0, "[11-1]": 5.18}, "highest_hop": 2, "migration_barrier_eV": {"r²SCAN": 3.99, "PBEsol": 4.02, "RPBE": 3.62}}}], "result": {"in the perfect crystal": {"migration_barrier_eV": {"r²SCAN": 3.89, "PBEsol": 3.8, "RPBE": 3.49}}, "along [1-10]": {"migration_barrier_eV": {"r²SCAN": 2.96, "PBEsol": 2.88, "RPBE": 2.6}}, "along [11-1]": {"migration_barrier_eV": {"r²SCAN": 3.99, "PBEsol": 4.02, "RPBE": 3.62}}, "segregation_energy_eV_negative_if_bound": {"r²SCAN": -0.5, "PBEsol": -0.51, "RPBE": -0.43}, "easiest_top_over_the_lowest_state_in_the_perfect_crystal_eV": {"r²SCAN": 2.46, "PBEsol": 2.37, "RPBE": 2.16}, "easiest_direction_less_the_perfect_crystal_eV": {"r²SCAN": -0.93, "PBEsol": -0.93, "RPBE": -0.9}, "agreement": "The methods agree on the sign. In r²SCAN, PBEsol and RPBE the migration barrier is lower along the boundary. They span 0.03 eV, or 3% of the largest.", "with_the_segregation_energy_counted": {"about": "That difference plus the segregation energy is the change in the activation energy of the flux that this defect carries, while it's dilute and in equilibrium with the perfect crystal. A strongly bound one soon fills its sites, and then gains less. Another defect may carry more.", "easiest_direction_less_the_perfect_crystal_eV": {"r²SCAN": -1.43, "PBEsol": -1.44, "RPBE": -1.33}, "agreement": "The methods agree on the sign. In r²SCAN, PBEsol and RPBE that flux has a lower activation energy along the boundary. They span 0.11 eV, or 8% of the largest."}, "log10_rates": {"about": "The common logarithm of (kT/h) exp(−E/kT), per second, with that migration barrier as E. The prefactor is assumed, and entropies and correlation are left out, so it may be off by a few powers of ten. It's for a defect that is already there.", "at_100_C": {"easiest direction": {"r²SCAN": -27.1, "PBEsol": -26.0, "RPBE": -22.2, "spread": 4.9}, "perfect crystal": {"r²SCAN": -39.6, "PBEsol": -38.4, "RPBE": -34.2, "spread": 5.4}}, "at_400_C": {"easiest direction": {"r²SCAN": -9.0, "PBEsol": -8.4, "RPBE": -6.3, "spread": 2.7}, "perfect crystal": {"r²SCAN": -16.0, "PBEsol": -15.3, "RPBE": -13.0, "spread": 3.0}}}}, "structures": {"of": "Nb in place of Al, with one Al vacancy, at the boundary, relaxed in r²SCAN", "cell_A": [[8.4672, 5.1851, 0.0], [-8.4672, 5.1851, 0.0], [0.0, 0.0, 24.7844]], "boundary_at_z_A": 12.39, "symbols": "Ir Ir Ir Ir Ir Ir Ir Ir Ir Ir Ir Ir Al Al Al Al Al Al Al Al Al Al Al Al Ir Ir Ir Ir Ir Ir Ir Ir Ir Ir Ir Ir Ir Ir Ir Ir Ir Ir Ir Ir Ir Ir Ir Ir Ir Ir Ir Ir Ir Ir Ir Ir Ir Ir Ir Ir Ir Ir Ir Ir Ir Ir Ir Ir Ir Ir Ir Ir Ir Ir Ir Ir Ir Ir Ir Ir Ir Ir Ir Ir Ir Ir Ir Ir Ir Ir Ir Ir Al Al Al Al Al Al Al Al Al Al Al Al Al Al Al Al Al Al Al Al Al Al Al Al Al Al Al Al Al Al Al Al Al Al Al Al Al Al Al Al Al Al Al Al Al Al Al Al Al Al Al Al Al Al Al Al Al Al Al Al Al Al Al Al Al Al Nb", "lowest_form_A": [[-2.12, 6.96, 0.0], [-4.23, 8.66, 1.37], [-4.23, 8.66, 23.42], [2.12, 1.78, 0.0], [0.0, 3.48, 1.37], [0.0, 3.48, 23.42], [2.12, 6.96, 0.0], [0.0, 8.66, 1.37], [0.0, 8.66, 23.42], [6.35, 6.96, 0.0], [4.23, 8.66, 1.37], [4.23, 8.66, 23.42], [-2.12, 9.56, 0.0], [-4.23, 6.09, 1.33], [-4.23, 6.09, 23.45], [2.12, 4.37, 0.0], [0.0, 0.9, 1.33], [0.0, 0.9, 23.45], [2.12, 9.56, 0.0], [0.0, 6.09, 1.33], [0.0, 6.09, 23.45], [6.35, 9.56, 0.0], [4.23, 6.09, 1.33], [4.23, 6.09, 23.45], [-2.12, 5.2, 2.53], [-4.23, 6.92, 3.79], [-2.12, 8.65, 4.99], [-4.23, 5.19, 6.2], [-2.12, 6.92, 7.43], [-4.23, 8.66, 8.71], [-2.11, 10.37, 9.91], [-4.24, 6.86, 11.02], [-1.95, 8.58, 12.39], [-4.23, 6.94, 13.72], [-2.12, 10.35, 14.91], [-4.23, 8.62, 16.16], [-2.1, 6.89, 17.36], [-4.23, 5.18, 18.58], [-2.12, 8.64, 19.8], [-4.23, 6.92, 21.0], [-2.12, 5.2, 22.26], [2.12, 0.02, 2.53], [0.0, 1.74, 3.78], [2.12, 3.47, 4.99], [-0.0, 0.0, 6.2], [2.12, 1.73, 7.43], [0.0, 3.46, 8.62], [2.11, 5.18, 9.91], [-0.0, 1.72, 11.02], [1.95, 3.39, 12.38], [0.0, 1.72, 13.77], [2.13, 5.16, 14.91], [-0.0, 3.43, 16.17], [2.1, 1.71, 17.36], [-0.01, -0.01, 18.58], [2.12, 3.45, 19.8], [-0.0, 1.73, 21.01], [2.12, 0.01, 22.26], [2.12, 5.2, 2.53], [-0.0, 6.92, 3.78], [2.12, 8.65, 4.98], [0.0, 5.19, 6.2], [2.12, 6.91, 7.42], [-0.0, 8.64, 8.62], [2.12, 10.36, 9.86], [0.0, 6.91, 11.02], [2.13, 8.61, 12.39], [0.0, 6.9, 13.77], [2.12, 10.36, 14.92], [0.01, 8.62, 16.17], [2.13, 6.9, 17.37], [0.01, 5.17, 18.58], [2.12, 8.64, 19.81], [0.0, 6.92, 21.01], [2.12, 5.2, 22.26], [6.35, 5.2, 2.53], [4.23, 6.92, 3.78], [6.35, 8.65, 4.98], [4.23, 5.19, 6.22], [6.35, 6.91, 7.42], [4.23, 8.64, 8.62], [6.35, 10.36, 9.86], [4.24, 6.89, 11.04], [6.34, 8.61, 12.39], [4.24, 6.89, 13.75], [6.35, 10.36, 14.92], [4.24, 8.63, 16.16], [6.34, 6.9, 17.37], [4.23, 5.18, 18.59], [6.35, 8.64, 19.81], [4.23, 6.92, 21.01], [6.35, 5.2, 22.26], [-2.12, 7.79, 2.5], [-4.24, 9.52, 3.75], [-2.12, 6.06, 4.97], [-4.23, 7.79, 6.23], [-2.12, 9.51, 7.46], [-4.23, 6.04, 8.64], [-2.12, 7.78, 9.91], [-2.12, 6.0, 12.41], [-2.15, 7.8, 14.87], [-4.23, 6.06, 16.11], [-2.13, 9.49, 17.34], [-4.23, 7.78, 18.55], [-2.12, 6.05, 19.8], [-4.23, 9.51, 21.03], [-2.12, 7.78, 22.28], [2.12, 2.6, 2.5], [0.0, 4.33, 3.75], [2.12, 0.87, 4.97], [0.0, 2.6, 6.2], [2.13, 4.33, 7.46], [-0.0, 0.86, 8.65], [2.12, 2.59, 9.91], [-0.04, 4.31, 11.06], [2.12, 0.82, 12.41], [-0.02, 4.3, 13.75], [2.16, 2.62, 14.87], [-0.03, 0.83, 16.12], [2.13, 4.31, 17.34], [-0.0, 2.58, 18.58], [2.12, 0.86, 19.8], [0.0, 4.33, 21.03], [2.12, 2.6, 22.28], [2.12, 7.79, 2.5], [-0.0, 9.52, 3.75], [2.12, 6.05, 4.97], [0.0, 7.78, 6.2], [2.12, 9.51, 7.43], [0.0, 6.04, 8.65], [2.12, 7.77, 9.91], [0.04, 9.5, 11.06], [2.06, 6.01, 12.45], [0.02, 9.49, 13.75], [2.13, 7.76, 14.88], [0.03, 6.02, 16.12], [2.12, 9.5, 17.35], [0.0, 7.77, 18.58], [2.12, 6.04, 19.81], [-0.0, 9.51, 21.03], [2.12, 7.78, 22.29], [6.35, 7.79, 2.5], [4.23, 9.52, 3.75], [6.35, 6.05, 4.97], [4.23, 7.78, 6.2], [6.35, 9.51, 7.43], [4.24, 6.03, 8.68], [6.35, 7.77, 9.9], [4.23, 9.48, 11.07], [6.41, 6.02, 12.46], [4.23, 9.48, 13.73], [6.34, 7.76, 14.88], [4.24, 5.99, 16.09], [6.35, 9.5, 17.35], [4.24, 7.77, 18.58], [6.35, 6.04, 19.81], [4.23, 9.52, 21.03], [6.35, 7.78, 22.29], [-4.23, 9.47, 11.51]], "top_of_the_easiest_route_A": [[-2.12, 6.96, 0.0], [-4.23, 8.66, 1.37], [-4.23, 8.66, 23.42], [2.12, 1.78, 0.0], [0.0, 3.48, 1.37], [0.0, 3.48, 23.42], [2.12, 6.96, 0.0], [0.0, 8.66, 1.37], [0.0, 8.66, 23.42], [6.35, 6.96, 0.0], [4.23, 8.66, 1.37], [4.23, 8.66, 23.42], [-2.12, 9.56, 0.0], [-4.23, 6.09, 1.33], [-4.23, 6.09, 23.45], [2.12, 4.37, 0.0], [0.0, 0.9, 1.33], [0.0, 0.9, 23.45], [2.12, 9.56, 0.0], [0.0, 6.09, 1.33], [0.0, 6.09, 23.45], [6.35, 9.56, 0.0], [4.23, 6.09, 1.33], [4.23, 6.09, 23.45], [-2.11, 5.18, 2.53], [-4.22, 6.87, 3.77], [-2.11, 8.58, 4.97], [-4.22, 5.09, 6.19], [-2.09, 6.8, 7.41], [-4.22, 8.49, 8.59], [-2.08, 10.1, 9.88], [-4.21, 6.86, 11.01], [-2.35, 8.64, 12.49], [-4.28, 7.02, 13.81], [-2.15, 10.45, 14.92], [-4.27, 8.72, 16.19], [-2.14, 6.98, 17.38], [-4.26, 5.25, 18.6], [-2.13, 8.7, 19.81], [-4.24, 6.95, 21.01], [-2.12, 5.22, 22.26], [2.12, -0.01, 2.52], [0.01, 1.7, 3.76], [2.13, 3.39, 4.98], [0.01, -0.07, 6.17], [2.13, 1.61, 7.4], [0.02, 3.34, 8.66], [2.15, 5.01, 9.81], [-0.01, 5.62, 11.4], [2.17, 3.5, 12.42], [-0.05, 1.87, 13.77], [2.08, 5.28, 14.94], [-0.03, 3.56, 16.17], [2.08, 1.8, 17.38], [-0.02, 0.06, 18.59], [2.1, 3.51, 19.81], [-0.01, 1.77, 21.01], [2.11, 0.03, 22.26], [2.12, 5.17, 2.52], [0.01, 6.88, 3.76], [2.13, 8.57, 4.96], [0.03, 5.1, 6.19], [2.12, 6.79, 7.39], [0.04, 8.53, 8.59], [2.17, 10.19, 9.78], [0.1, 11.09, 11.3], [2.1, 8.65, 12.36], [-0.05, 7.05, 13.76], [2.07, 10.45, 14.92], [-0.03, 8.74, 16.15], [2.09, 6.99, 17.38], [-0.02, 5.25, 18.6], [2.1, 8.7, 19.81], [-0.01, 6.96, 21.01], [2.11, 5.22, 22.26], [6.35, 5.17, 2.52], [4.24, 6.87, 3.76], [6.36, 8.58, 4.98], [4.26, 5.1, 6.18], [6.38, 6.79, 7.41], [4.26, 8.48, 8.57], [6.34, 10.13, 9.82], [4.25, 6.85, 11.03], [6.17, 8.65, 12.44], [4.2, 7.03, 13.78], [6.32, 10.46, 14.93], [4.2, 8.72, 16.18], [6.33, 6.98, 17.37], [4.21, 5.25, 18.6], [6.34, 8.7, 19.81], [4.22, 6.96, 21.01], [6.34, 5.22, 22.26], [-2.11, 7.76, 2.5], [-4.23, 9.47, 3.76], [-2.1, 5.99, 5.01], [-4.21, 7.68, 6.21], [-2.1, 9.37, 7.47], [-4.16, 5.93, 8.67], [-4.24, 9.41, 11.0], [-2.25, 6.07, 12.38], [-4.31, 9.63, 13.75], [-2.14, 7.87, 14.92], [-4.27, 6.12, 16.15], [-2.14, 9.58, 17.36], [-4.26, 7.84, 18.59], [-2.13, 6.1, 19.82], [-4.24, 9.55, 21.04], [-2.12, 7.8, 22.29], [2.12, 2.57, 2.5], [0.01, 4.29, 3.76], [2.12, 0.8, 4.97], [0.02, 2.51, 6.23], [2.15, 4.2, 7.44], [0.01, 0.75, 8.72], [2.12, 2.4, 9.89], [2.31, 0.87, 12.39], [-0.04, 4.44, 13.67], [2.06, 2.69, 14.89], [-0.03, 0.96, 16.12], [2.09, 4.4, 17.37], [-0.02, 2.66, 18.58], [2.1, 0.91, 19.82], [-0.01, 4.37, 21.04], [2.11, 2.62, 22.29], [2.12, 7.76, 2.5], [0.01, 9.48, 3.76], [2.13, 5.98, 4.97], [0.0, 7.69, 6.2], [2.13, 9.4, 7.41], [-0.03, 5.99, 8.78], [2.17, 7.61, 9.84], [-0.06, 13.51, 11.25], [2.2, 6.1, 12.4], [-0.04, 9.66, 13.54], [2.07, 7.88, 14.87], [-0.03, 6.15, 16.14], [2.09, 9.58, 17.35], [-0.02, 7.85, 18.57], [2.1, 6.1, 19.82], [-0.01, 9.55, 21.04], [2.11, 7.8, 22.29], [6.36, 7.76, 2.5], [4.24, 9.47, 3.76], [6.37, 5.98, 4.97], [4.25, 7.68, 6.2], [6.38, 9.4, 7.43], [4.27, 5.88, 8.66], [6.36, 7.54, 9.86], [4.22, 9.44, 11.01], [6.28, 6.03, 12.38], [4.18, 9.61, 13.74], [6.33, 7.87, 14.9], [4.21, 6.13, 16.14], [6.32, 9.58, 17.36], [4.21, 7.84, 18.59], [6.34, 6.1, 19.82], [4.22, 9.55, 21.04], [6.35, 7.8, 22.29], [-0.28, 8.13, 11.08]]}, "notes_on_the_results": {"doubts": ["For Nb in place of Al, with one Al vacancy, at the boundary: its route along [1-10] passes a form with an atom on another element's site, and such routes weren't sought systematically."]}, "run_times": ["search for forms and paths on the learned potential PET-MAD (159 atoms): 1,604 s on 16 vCPUs (AMD EPYC).", "r²SCAN relaxations of forms, paths and saddles in the DFT code, 7 runs (159 atoms): 13 to 110 s each on one H100.", "force constants on the learned potential PET-MAD, from which DFT's optimiser starts, 6 runs (159 atoms): 33 to 212 s each on 8 vCPUs (AMD EPYC, Intel Xeon).", "search for forms and paths on the learned potential PET-MAD, 6 runs (127 to 159 atoms): 2 to 136 s each on 8 vCPUs (AMD EPYC, Intel Xeon).", "r²SCAN single point, with a search for lower electronic states, in the DFT code, 10 runs (127 to 159 atoms): 37 to 64 s each on one H100.", "PBEsol stresses of the perfect crystal, for its lattice, in the DFT code (2 atoms): 8 s on 16 vCPUs (AMD EPYC).", "PBEsol single point, with a search for lower electronic states, in the DFT code, 6 runs (127 to 159 atoms): 18 to 24 s each on one H100.", "RPBE stresses of the perfect crystal, for its lattice, in the DFT code (2 atoms): 8 s on 16 vCPUs (AMD EPYC).", "RPBE single point, with a search for lower electronic states, in the DFT code, 6 runs (127 to 159 atoms): 19 to 40 s each on one H100.", "r²SCAN single point, with a search for lower electronic states, in the DFT code, 2 runs (128 to 160 atoms): 322 to 694 s each on 16 vCPUs (AMD EPYC).", "PBEsol single point, with a search for lower electronic states, in the DFT code, 2 runs (128 to 160 atoms): 93 to 241 s each on 16 vCPUs (AMD EPYC).", "RPBE single point, with a search for lower electronic states, in the DFT code, 2 runs (128 to 160 atoms): 83 to 266 s each on 16 vCPUs (AMD EPYC).", "r²SCAN relaxations of forms, paths and saddles in the DFT code, 4 runs (127 atoms): 278 to 744 s each on 8 vCPUs (AMD EPYC 9755)."]}